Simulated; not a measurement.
{"formula": "RaN", "space_group": "C2/m", "property": "magnetic ordering temperature, exchange couplings and magnons", "method": {"name": "r²SCAN linear response, with a classical Monte Carlo", "program": "The DFT code and UppASD 6.0.2", "known_error": "Our tests had too few crystals with such spins to give its error."}, "notes": ["The spins are turned slightly, with all the electrons free to relax, and the energy is mapped on E = −Σ J e·e over pairs of unit vectors, so a positive J favours parallel spins.", "The response is on a k-mesh of 64 points, with 172 empty bands and a smearing of 0.05 eV.", "The Curie–Weiss temperature is much rougher than an ordering temperature, and can have the wrong sign where couplings compete.", "With the same couplings, quantum spins S would have mean-field and Curie–Weiss temperatures (S + 1)/S times as large as these classical ones.", "An element's sites are numbered as they come in the structure.", "The values leave out spin–orbit coupling.", "The remaining notes are on the crystal's structure and ground state.", "Nearly all the compounds of Ra from which the hull is built are copies of like elements' compounds, so a missing competing phase is likelier than usual.", "r²SCAN+rVV10 can choose the wrong magnetic order, or give one to a crystal that really has none."], "caution": "Some of these results are doubtful; see the notes after them.", "values": {"neel_temperature_K": null}, "structure": {"cell": {"a": 14.689, "b": 4.058, "c": 7.072, "beta": 91.83}, "sites": [["Ra", "4i", 0.141, 0, 0.4053], ["Ra", "4i", 0.3565, 0, 0.094], ["N", "4i", 0.0162, 0, 0.0814], ["N", "4i", 0.2632, 0, 0.7496]], "relaxed_in": "r²SCAN+rVV10", "starting_structure": "a guess, made by putting other elements into another crystal's structure, with its cell estimated from like compounds, by learned potentials and a fit to DFT's volumes"}, "ground_state": {"method": "r²SCAN+rVV10", "program": "dft", "energy_above_hull_meV_per_atom": 27, "magnetic_order": "antiferromagnetic"}, "notes_on_the_results": {"notes": ["None of the figures below is given as a value, since its spins lie on molecules or small clusters, whose atoms turn together, and the model takes each atom for a spin of its own.", "In this calculation it is an insulator. Its spins are N1 0.87 μB, with what they induce around them.", "The chief couplings in meV, each with the first atom's number of such neighbours and how their spins lie: N1–N1 +223.0 (1 at 1.23 Å, parallel), −6.4 (2 at 4.06 Å, opposed), −7.0 (2 at 4.24 Å, opposed), +0.8 (2 at 8.12 Å, parallel), −0.2 (2 at 8.12 Å, half opposed), +0.8 (2 at 8.21 Å, parallel), −0.1 (1 at 8.21 Å, opposed).", "All of one atom's couplings add up to: N1 +253 meV. In such a sum each counts as positive where it favours this order. The model fades them out between 7 and 14 Å, and each sum is of the faded ones, though the chief couplings are given whole. In the model, parallel spins lie 28 meV per spin above this order, with the structure held.", "This order isn't quite stable in the model, but cooling it in UppASD finds nothing that is lower by a thousandth of its energy.", "In a classical Monte Carlo (UppASD) it orders at 45 K, against 980 K in mean field. In one direction its order has next to no stiffness, since its layers or chains are hardly coupled or since couplings cancel, and a lone layer or chain of such spins never quite orders. So the Monte Carlo's figure is only an estimate: the temperature at which the order spreads across the finite sample that was simulated, or across one of its layers. Whether and where the real crystal orders would depend on its anisotropy and on quantum fluctuations, which are left out. The Curie–Weiss temperature is +764 K for these classical spins.", "Magnons, by UppASD's linear spin-wave theory without anisotropy: their band is 1100 meV wide, and long waves travel at 47 km/s in the fastest direction. The long waves' speed in the slowest direction couldn't be settled. The highest magnons lie above this calculation's gap of about 0.55 eV, though the theory assumes that they lie far below the electrons' own excitations. So their bandwidth may be far too high.", "The remaining notes are on the crystal's structure and ground state.", "Where a spin is spread over several atoms, as here, the gap in r²SCAN+rVV10 was typically about half of HSE06's in our tests."]}, "run_times": {"this_property": ["r²SCAN single point (16 atoms, 48 k-points, spin-polarised, light settings): 38 s on 16 vCPUs (Intel Xeon).", "r²SCAN single point with exchange couplings (16 atoms, 64 k-points, spin-polarised): 18 min on 16 vCPUs (Intel Xeon).", "UppASD, classical Heisenberg Monte Carlo temperature scan with the model's ground state and spin waves (4 spins and 192 couplings per cell, supercells of some thousands of spins): 26 s on 16 vCPUs (Intel Xeon).", "Together these used 5.1 vCPU-hours."]}}